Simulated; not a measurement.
{"series": "Single impacts of Ar at 25 eV on monoclinic HfO₂(-111), along the normal, aimed at a point 0.1 Å from the middle of the widest gap between the top atoms", "what_changes": "the surface's ending or coverage, and with it the atoms at the aim", "about": "These values are gathered from the members' own records, and the series may have further members that aren't given here. A pair of members is compared in the methods that have both. The methods disagree on it if two put it in opposite orders, each by more than any stated margin, and it's otherwise too close to tell if one is within that margin. Signs are counted likewise. A percentage is null where the mean size is within the margin. Agreement between methods doesn't show that they're right.", "quantities": [{"quantity": "the share of its energy that the projectile takes away, in %", "methods_and_checks": ["Each value is from one trajectory of a neutral atom into a slab at rest, by Born–Oppenheimer dynamics in VASP in the functional that is named. It hasn't been checked against measurements. The periodic cells are small, which can change what leaves and the damage. Such cells were tested against much larger ones with Ar, on a learned potential. Where either cell lost an atom off its top, both lost as many in about 70%. The counts of broken bonds differed by 28% of their mean. Bonds are judged by distance."], "members": [{"member": "bare monoclinic HfO₂(-111)", "note": "In r²SCAN: The Ar is reflected, and keeps 7.58 eV (30.3% of its energy). Nothing else leaves within 181 fs. No bond is left broken or new.", "r²SCAN": 30.3}, {"member": "chlorinated monoclinic HfO₂(-111), with 2.3 terminal Cl and 6.9 bridging Cl per nm²", "note": "In r²SCAN: The Ar is reflected, and keeps 2.24 eV (9.0% of its energy). Nothing else leaves within 555 fs. Once relaxed, atoms of the slab that have moved by over 1 Å: 3 Cl and 3 O (the deepest began 1.5 Å beneath the host's top), of which 1 took a like atom's place. The furthest move is 2.77 Å. Bonds between its remaining atoms that are broken: 5 Hf–O and 4 Hf–Cl. New ones: 4 Hf–O and 2 Hf–Cl (2.02 to 3.37 Å). Its own record lists a doubt.", "r²SCAN": 9.0}, {"member": "fluorinated monoclinic HfO₂(-111), with 18.3 F per nm²", "note": "In r²SCAN: The Ar is reflected, and keeps 8.23 eV (32.9% of its energy). Nothing else leaves within 181 fs. Once relaxed, atoms of the slab that have moved by over 1 Å: none. The furthest move is 0.73 Å. Bonds between its remaining atoms that are broken: 1 Hf–F. New ones: none. That is only a rearrangement, within 0.2 eV of the untouched slab's energy.", "r²SCAN": 32.9, "PBEsol": 32.6}]}, {"quantity": "the projectile's greatest depth beneath the top layer of Hf atoms, in Å", "methods_and_checks": ["Each value is from one trajectory of a neutral atom into a slab at rest, by Born–Oppenheimer dynamics in VASP in the functional that is named. It hasn't been checked against measurements. That layer's height is the one above which the slab at rest has about one such atom per 30 Å²."], "members": [{"member": "bare monoclinic HfO₂(-111)", "note": "Its highest Hf, which is bonded to 6 O, lies 0.3 Å above that layer, and its highest atom of any kind 1.2 Å.", "r²SCAN": -0.2}, {"member": "chlorinated monoclinic HfO₂(-111), with 2.3 terminal Cl and 6.9 bridging Cl per nm²", "note": "Its highest Hf, which is bonded to 3 Cl and 4 O, lies 0.1 Å above that layer, and its highest atom of any kind 2.3 Å. Its own record lists a doubt.", "r²SCAN": -0.44}, {"member": "fluorinated monoclinic HfO₂(-111), with 18.3 F per nm²", "note": "Its highest Hf, which is bonded to 3 O and 5 F, lies 0.3 Å above that layer, and its highest atom of any kind 2.1 Å.", "r²SCAN": -1.3, "PBEsol": -1.29}]}, {"quantity": "the greatest kinetic energy of any of the slab's atoms, in eV", "methods_and_checks": ["Each value is from one trajectory of a neutral atom into a slab at rest, by Born–Oppenheimer dynamics in VASP in the functional that is named. It hasn't been checked against measurements."], "members": [{"member": "bare monoclinic HfO₂(-111)", "r²SCAN": 3.85}, {"member": "chlorinated monoclinic HfO₂(-111), with 2.3 terminal Cl and 6.9 bridging Cl per nm²", "note": "Its own record lists a doubt.", "r²SCAN": 7.75}, {"member": "fluorinated monoclinic HfO₂(-111), with 18.3 F per nm²", "r²SCAN": 6.86, "PBEsol": 7.01}]}, {"quantity": "the potential energy at the step with the greatest force on the projectile, in eV", "methods_and_checks": ["Single points in VASP on structures from one r²SCAN trajectory for each member, counted from the slab at rest and the projectile far away. All the methods share those structures, and what an impact leaves is partly chance, so their agreement doesn't make a jump between members a trend. No such energy has been checked against a measurement."], "members": [{"member": "bare monoclinic HfO₂(-111)", "r²SCAN": 13.88, "r²SCAN+rVV10": 13.62, "PBEsol": 12.93, "RPBE": 14.83}, {"member": "chlorinated monoclinic HfO₂(-111), with 2.3 terminal Cl and 6.9 bridging Cl per nm²", "note": "Its own record lists a doubt.", "r²SCAN": 12.51, "r²SCAN+rVV10": 12.24, "PBEsol": 11.47, "RPBE": 13.35}, {"member": "fluorinated monoclinic HfO₂(-111), with 18.3 F per nm²", "r²SCAN": 17.91, "r²SCAN+rVV10": 17.68, "PBEsol": 17.16, "RPBE": 18.93}], "agreement": {"margin": 0.2, "all methods": {"on_each_member's_sign": {"agree": 3, "disagree": 0}, "on_each_pair's_order": {"agree": 3, "disagree": 0}}, "r²SCAN+rVV10 against r²SCAN": {"on_each_member's_sign": {"agree": 3, "disagree": 0}, "on_each_pair's_order": {"agree": 3, "disagree": 0}, "mean_difference": -0.253, "mean_absolute_difference_as_percent_of_the_mean_size": 1.7, "mean_absolute_difference_in_changes_between_members_as_percent_of_their_mean_size": 0.7}, "PBEsol against r²SCAN": {"on_each_member's_sign": {"agree": 3, "disagree": 0}, "on_each_pair's_order": {"agree": 3, "disagree": 0}, "mean_difference": -0.913, "mean_absolute_difference_as_percent_of_the_mean_size": 6.2, "mean_absolute_difference_in_changes_between_members_as_percent_of_their_mean_size": 5.4}, "RPBE against r²SCAN": {"on_each_member's_sign": {"agree": 3, "disagree": 0}, "on_each_pair's_order": {"agree": 3, "disagree": 0}, "mean_difference": 0.937, "mean_absolute_difference_as_percent_of_the_mean_size": 6.3, "mean_absolute_difference_in_changes_between_members_as_percent_of_their_mean_size": 3.3}}}, {"quantity": "the lasting energy of the relaxed slab and of all that left it, in eV", "methods_and_checks": ["Single points in VASP on structures from one r²SCAN trajectory for each member, counted from the slab at rest and the projectile far away. All the methods share those structures, and what an impact leaves is partly chance, so their agreement doesn't make a jump between members a trend. No such energy has been checked against a measurement. The periodic cells are small, which can change what leaves and the damage. Such cells were tested against much larger ones with Ar, on a learned potential. Where either cell lost an atom off its top, both lost as many in about 70%. The counts of broken bonds differed by 28% of their mean. Bonds are judged by distance."], "members": [{"member": "bare monoclinic HfO₂(-111)", "note": "No bond is left broken or new."}, {"member": "chlorinated monoclinic HfO₂(-111), with 2.3 terminal Cl and 6.9 bridging Cl per nm²", "note": "Its own record lists a doubt.", "r²SCAN": 2.25, "r²SCAN+rVV10": 2.32, "PBEsol": 2.05, "RPBE": 1.95}, {"member": "fluorinated monoclinic HfO₂(-111), with 18.3 F per nm²", "r²SCAN": -0.01, "r²SCAN+rVV10": 0.02, "PBEsol": 0.01, "RPBE": -0.12}], "agreement": {"margin": 0.3, "all methods": {"on_each_member's_sign": {"agree": 1, "disagree": 0, "too_close_to_tell": 1}, "on_each_pair's_order": {"agree": 1, "disagree": 0}}, "r²SCAN+rVV10 against r²SCAN": {"on_each_member's_sign": {"agree": 1, "disagree": 0, "too_close_to_tell": 1}, "on_each_pair's_order": {"agree": 1, "disagree": 0}, "mean_difference": 0.05, "mean_absolute_difference_as_percent_of_the_mean_size": 4.4, "mean_absolute_difference_in_changes_between_members_as_percent_of_their_mean_size": 1.8}, "PBEsol against r²SCAN": {"on_each_member's_sign": {"agree": 1, "disagree": 0, "too_close_to_tell": 1}, "on_each_pair's_order": {"agree": 1, "disagree": 0}, "mean_difference": -0.09, "mean_absolute_difference_as_percent_of_the_mean_size": 9.7, "mean_absolute_difference_in_changes_between_members_as_percent_of_their_mean_size": 9.7}, "RPBE against r²SCAN": {"on_each_member's_sign": {"agree": 1, "disagree": 0, "too_close_to_tell": 1}, "on_each_pair's_order": {"agree": 1, "disagree": 0}, "mean_difference": -0.205, "mean_absolute_difference_as_percent_of_the_mean_size": 18.1, "mean_absolute_difference_in_changes_between_members_as_percent_of_their_mean_size": 8.4}}}]}